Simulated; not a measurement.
{"property": "energy of slip along a plane", "host": "MoSi2", "host_structure": "C11b", "slip": "slip by 1/2[1 -1 1] on (1 1 0)", "condition": "+2% of biaxial strain", "series": ["The slip by 1/2[1 -1 1] on (1 1 0) in C11b MoSi2, by biaxial strain"], "definition": "It's the generalised stacking-fault energy: the excess over the perfect crystal, for each unit of area, as the crystal above a plane slips on that below. Its highest value is the unstable fault energy, and isn't a dislocation's Peierls barrier. On the straight path the atoms and the cell relax only along the normal. Its second half mirrors its first. On the free path they also relax sideways, at right angles to the vector. No atom relaxes along the vector, and the plane keeps its smallest cell, so a lower route may exist. Where the plane has unlike gaps between its layers of atoms, the curve is for one of them, which the structure shows. The strain lies in the fault's plane, and the crystal is free along the normal.", "method": "r²SCAN, with plane waves and PAW, in a leaning periodic cell of 30 atoms with no vacuum, and one slip plane in its 22 Å. The learned potential PET-MAD mapped 187 shifts, up to 1.6 Å to either side of the straight path, in the unstrained neutral crystal. Its lowest route gave the free path's starts. The plane waves faded out smoothly about a cutoff of 450 eV, with Gaussian smearing of 0.2 eV, and energies are taken to zero width. It was relaxed on 7×7×1 k-points, and its energy is on 12×12×2. The DFT code's search for lower electronic states ran on each final structure, and included magnetic ones. PBEsol, RPBE and LDA repeated the highest points as single points on r²SCAN's structures, at 300, 300 and 300 eV. The structures were scaled by 0.998 for PBEsol, 1.010 for RPBE and 0.993 for LDA, which brings the pure host to that functional's own volume. There is no spin–orbit coupling, and no vibration or temperature. Neighbours are listed out to 3.14 Å, or to 1.22 times the nearest one's distance if that is more.", "known_errors": "The energy of slip hasn't been checked against measurements. Cells half as long again moved six curves' tops by 0.3% on average. A search on a wider grid, with about four times the points, found no lower unbroken path for any of 20 curves drawn at random. The effect of strain or of carriers hasn't been checked against measurements.", "geometry_r2SCAN": {"vector_in_the_printed_cells_ang": [-2.293, -3.997, 0.0], "its_length_ang": 4.608, "gap_between_the_atomic_planes_ang": 2.249}, "straight_path": {"highest_energy_mJ_per_m2": {"r2SCAN": 2394, "PBEsol": 2244, "RPBE": 2072, "LDA": 2275}, "agreement": "The methods agree on the sign. They span 322, or 14% of their mean size.", "its_share_of_the_vector": 0.27, "steepest_slope_r2SCAN_GPa": 31.33, "curve_r2SCAN": {"share_of_the_vector": [0.062, 0.125, 0.188, 0.25, 0.27, 0.312, 0.375, 0.438, 0.5], "energy_mJ_per_m2": [283, 987, 1800, 2367, 2394, 2181, 1385, 580, 256], "restoring_stress_GPa": [18.69, 28.09, 25.87, 7.72, -1.96, -18.73, -31.12, -21.35, 0.0], "expansion_along_the_normal_ang": [0.02, 0.08, 0.15, 0.19, 0.18, 0.14, 0.03, -0.06, -0.1], "shortest_distance_across_the_plane_ang": ["Si–Mo 2.52", "Si–Mo 2.52", "Si–Mo 2.55", "Mo–Si 2.59", "Si–Si 2.58", "Si–Si 2.54", "Mo–Si 2.48", "Si–Si 2.48", "Si–Si 2.55"]}, "at_the_highest_point_r2SCAN": {"on_the_coarser_mesh_mJ_per_m2": 2375, "nearest_inequivalent_atoms": [{"element": "Mo", "height_ang": -1.28, "neighbours_ang": "2 Si at 2.546, 1 Si at 2.592, 4 Si at 2.654, 2 Si at 2.680", "bader_charge_e": 0.23}, {"element": "Si", "height_ang": -1.26, "neighbours_ang": "1 Si at 2.581, 1 Mo at 2.583, 1 Si at 2.599, 1 Si at 2.615, 2 Mo at 2.654, 1 Mo at 2.680, 2 Si at 2.686", "bader_charge_e": -0.08}, {"element": "Si", "height_ang": 1.22, "neighbours_ang": "2 Mo at 2.590, 1 Si at 2.608, 1 Si at 2.615, 2 Mo at 2.654, 1 Mo at 2.680, 2 Si at 2.686", "bader_charge_e": -0.17}, {"element": "Si", "height_ang": 1.23, "neighbours_ang": "1 Si at 2.581, 1 Mo at 2.583, 1 Si at 2.599, 1 Si at 2.615, 2 Mo at 2.654, 1 Mo at 2.680, 2 Si at 2.686", "bader_charge_e": -0.08}, {"element": "Mo", "height_ang": 1.25, "neighbours_ang": "2 Si at 2.546, 1 Si at 2.592, 4 Si at 2.654, 2 Si at 2.680", "bader_charge_e": 0.23}, {"element": "Si", "height_ang": 3.43, "neighbours_ang": "1 Mo at 2.544, 1 Si at 2.599, 1 Si at 2.615, 1 Mo at 2.618, 1 Si at 2.647, 2 Mo at 2.654, 1 Mo at 2.680, 2 Si at 2.686", "bader_charge_e": -0.09}], "cell_ang": [[4.608, 0.0, 0.0], [2.293, 3.997, 0.0], [-0.619, -1.079, 22.674]], "atoms_ang": ["Mo 3.451 1.998 1.059", "Si 1.132 0.655 1.060", "Si 5.769 3.341 1.060", "Mo 0.000 0.000 3.306", "Si 4.582 2.654 3.309", "Si 2.319 1.343 3.311", "Mo 3.451 1.998 5.553", "Si 1.132 0.655 5.558", "Si 5.769 3.341 5.559", "Mo 0.000 0.000 7.801", "Si 4.582 2.654 7.817", "Si 2.319 1.343 7.821", "Mo 3.451 1.998 10.004", "Si 1.132 0.655 10.028", "Si 5.769 3.341 10.035", "Mo 1.674 2.918 12.540", "Si 3.963 1.575 12.509", "Si 1.700 0.264 12.515", "Mo 2.831 0.919 14.742", "Si 0.512 -0.424 14.722", "Si 5.150 2.262 14.726", "Mo 1.674 2.918 16.990", "Si 3.963 1.575 16.985", "Si 1.700 0.264 16.986", "Mo 2.831 0.919 19.237", "Si 0.512 -0.424 19.233", "Si 5.150 2.262 19.234", "Mo 1.674 2.918 21.484", "Si 3.963 1.575 21.484", "Si 1.700 0.264 21.484"]}}, "free_path": {"highest_energy_mJ_per_m2": {"r2SCAN": 2115, "PBEsol": 1955, "RPBE": 1831, "LDA": 1997}, "agreement": "The methods agree on the sign. They span 284, or 14% of their mean size.", "its_share_of_the_vector": 0.28, "curve_r2SCAN": {"share_of_the_vector": [0.062, 0.125, 0.188, 0.25, 0.28, 0.312, 0.375, 0.438, 0.5, 0.562, 0.625, 0.688, 0.75, 0.812, 0.875, 0.938], "energy_mJ_per_m2": [276, 967, 1728, 2076, 2115, 2046, 1340, 546, 233, 546, 1340, 2046, 2076, 1728, 967, 276], "restoring_stress_GPa": [18.29, 27.47, 20.79, 5.06, -0.38, -11.17, -30.59, -20.8, -0.01, 20.81, 30.61, 11.14, -5.06, -20.84, -27.47, -18.29], "expansion_along_the_normal_ang": [0.02, 0.07, 0.11, 0.1, 0.09, 0.07, 0.0, -0.08, -0.11, -0.08, 0.0, 0.07, 0.1, 0.11, 0.07, 0.02], "move_to_the_side_ang": [0.05, 0.1, 0.29, 0.54, 0.54, 0.42, 0.1, 0.04, 0.0, -0.04, -0.1, -0.42, -0.54, -0.29, -0.1, -0.05], "shortest_distance_across_the_plane_ang": ["Mo–Si 2.53", "Si–Mo 2.53", "Si–Mo 2.60", "Mo–Si 2.68", "Si–Si 2.68", "Si–Si 2.60", "Mo–Si 2.50", "Si–Si 2.48", "Si–Si 2.54", "Si–Si 2.48", "Si–Mo 2.50", "Si–Si 2.60", "Mo–Si 2.68", "Mo–Si 2.60", "Si–Mo 2.53", "Si–Mo 2.53"]}, "at_the_highest_point_r2SCAN": {"on_the_coarser_mesh_mJ_per_m2": 2102, "nearest_inequivalent_atoms": [{"element": "Mo", "height_ang": -1.3, "neighbours_ang": "2 Si at 2.534, 2 Si at 2.646, 1 Si at 2.659, 3 Si at 2.675, 1 Si at 2.685, 1 Mo at 2.887", "bader_charge_e": 0.22}, {"element": "Si", "height_ang": -1.24, "neighbours_ang": "1 Mo at 2.592, 2 Si at 2.620, 1 Mo at 2.645, 1 Mo at 2.659, 2 Si at 2.678, 1 Mo at 2.685, 1 Si at 2.691, 1 Si at 2.731", "bader_charge_e": -0.08}, {"element": "Si", "height_ang": -1.19, "neighbours_ang": "1 Si at 2.620, 1 Mo at 2.635, 1 Si at 2.646, 1 Mo at 2.647, 3 Mo at 2.675, 1 Si at 2.678, 1 Si at 2.691, 1 Si at 2.731, 1 Si at 3.120", "bader_charge_e": -0.16}, {"element": "Si", "height_ang": 1.09, "neighbours_ang": "1 Si at 2.620, 1 Mo at 2.635, 1 Si at 2.646, 1 Mo at 2.647, 3 Mo at 2.675, 1 Si at 2.678, 1 Si at 2.691, 1 Si at 2.731, 1 Si at 3.120", "bader_charge_e": -0.16}, {"element": "Si", "height_ang": 1.13, "neighbours_ang": "1 Mo at 2.591, 2 Si at 2.619, 1 Mo at 2.645, 1 Mo at 2.659, 2 Si at 2.678, 1 Mo at 2.685, 1 Si at 2.691, 1 Si at 2.731", "bader_charge_e": -0.08}, {"element": "Mo", "height_ang": 1.19, "neighbours_ang": "2 Si at 2.534, 2 Si at 2.646, 1 Si at 2.659, 3 Si at 2.675, 1 Si at 2.685, 1 Mo at 2.887", "bader_charge_e": 0.22}], "cell_ang": [[4.608, 0.0, 0.0], [2.293, 3.997, 0.0], [-0.175, -1.387, 22.58]], "atoms_ang": ["Mo 3.427 2.012 1.127", "Si 1.108 0.669 1.129", "Si 5.746 3.355 1.129", "Mo 4.584 0.014 3.374", "Si 4.558 2.667 3.378", "Si 2.295 1.357 3.379", "Mo 3.426 2.012 5.620", "Si 1.109 0.669 5.628", "Si 5.746 3.355 5.629", "Mo 4.579 0.017 7.871", "Si 4.567 2.662 7.884", "Si 2.289 1.360 7.880", "Mo 3.427 2.012 10.050", "Si 1.100 0.674 10.110", "Si 5.730 3.364 10.155", "Mo 2.095 2.623 12.537", "Si 4.399 1.271 12.432", "Si 2.129 -0.035 12.477", "Mo 3.257 0.622 14.716", "Si 0.940 -0.722 14.707", "Si 5.562 1.973 14.703", "Mo 2.095 2.623 16.967", "Si 4.383 1.281 16.958", "Si 2.120 -0.030 16.959", "Mo 3.252 0.625 19.213", "Si 0.933 -0.718 19.208", "Si 5.571 1.968 19.209", "Mo 2.094 2.623 21.460", "Si 4.383 1.280 21.458", "Si 2.120 -0.030 21.458"]}}, "perfect_crystal_r2SCAN": {"space_group": "I4/mmm (139)", "unstrained_cell_to_which_the_indices_refer": {"a_ang": 3.202, "b_ang": 3.202, "c_ang": 7.818, "alpha": 90.0, "beta": 90.0, "gamma": 90.0}, "bulk_modulus_at_fixed_shape_and_sites_GPa": 222, "stress_xx_yy_zz_GPa_tension_positive": [10.4, 9.9, 0.0], "atoms": [{"element": "Mo", "neighbours_ang": "4 Si at 2.602, 4 Si at 2.654, 2 Si at 2.680", "bader_charge_e": 0.2}, {"element": "Si", "neighbours_ang": "2 Mo at 2.602, 1 Si at 2.615, 2 Si at 2.635, 2 Mo at 2.654, 1 Mo at 2.680, 2 Si at 2.686", "bader_charge_e": -0.1}]}, "run_times": ["r²SCAN relaxation of the perfect crystal, in the DFT code (3 atoms): 56 s on 8 vCPUs (AMD EPYC).", "a search of paths of slip on the learned potential PET-MAD (18 atoms): 36 s on 16 vCPUs (Intel Xeon).", "r²SCAN single points of the perfect crystal, in the DFT code (30 atoms): 126 s on 8 vCPUs (AMD EPYC).", "r²SCAN relaxations and single points along a slip, in the DFT code, 26 runs (30 atoms): 164 to 740 s each on 16 vCPUs (AMD EPYC, AMD EPYC 9755, Intel Xeon, Intel Xeon 6975P-C, Intel Xeon Platinum 8488C).", "PBEsol search for the perfect crystal's volume, in the DFT code (3 atoms): 12 s on 8 vCPUs (AMD EPYC).", "PBEsol single points on r²SCAN's structures, in the DFT code (30 atoms): 308 s on 16 vCPUs (Intel Xeon).", "RPBE search for the perfect crystal's volume, in the DFT code (3 atoms): 15 s on 8 vCPUs (AMD EPYC).", "RPBE single points on r²SCAN's structures, in the DFT code (30 atoms): 204 s on 16 vCPUs (Intel Xeon).", "LDA search for the perfect crystal's volume, in the DFT code (3 atoms): 12 s on 8 vCPUs (AMD EPYC).", "LDA single points on r²SCAN's structures, in the DFT code (30 atoms): 301 s on 16 vCPUs (Intel Xeon)."]}